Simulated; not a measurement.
{"series": "Wet etching by OH⁻, with 3 further water molecules: Si(OH)₃ bound to a substituted Si", "what_changes": "the group that leaves", "about": "These values are gathered from the members' own records, and the series may have further members that aren't given here. A pair of members is compared in the methods that have both. The methods disagree on it if two put it in opposite orders, each by more than any stated margin, and it's otherwise too close to tell if one is within that margin. Signs are counted likewise. A percentage is null where the mean size is within the margin. Agreement between methods doesn't show that they're right.", "quantities": [{"quantity": "the free-energy barrier at 25 °C, in kJ/mol, as the largest rise from the separate reactants, their complex or an intermediate", "methods_and_checks": ["Each cluster is a free molecule, whose name gives the bond that breaks after a dash, or as atoms 1 and 2 of its SMILES, and one step's rate isn't a film's etch rate. The functionals' values are def2-TZVPD single points by PySCF 2.15.1, in SMD water unless another continuum is named, on B3LYP-D4's structures, which a learned potential proposed, and with B3LYP-D4's vibrations. Any CCSD(T) is Psi4 1.11's DLPNO, with MP2's correction to the basis limit and ωB97M-V's solvation. The separate reactants are the cluster alone, and the etchant with its waters, each at 1 mol/L but for water, which is pure. Every method's barrier is along the path whose top is the lowest found by ωB97M-V, though it may start from a minimum beside that path, and every method's highest free energy is on that same path, which needn't be the lowest by the other methods. These calculations missed their check against measurements. ωB97M-V's barriers are 13 kJ/mol (17%) off on average for molecules in water, and order 49 of 53 clearly different pairs rightly, but its differences are about as far off as the measured ones are large. Against films' etch rates it's 27 kJ/mol (30%) off for Si, Ge and their compounds, and 44 (54%) too low for metals' oxides. It orders only 24 of 35 clear pairs of films rightly, and wrongly makes nitride faster than silica in dilute HF, and Ge slower than Si in H₂O₂.", "Water's own path also runs in such a bath, so a barrier above water's doesn't mean that this etchant slows the step."], "members": [{"member": "Si(OH)₃–SiH₃", "note": "Associative.", "ωB97M-V": 45.4, "PBE0-D3(BJ)": 53.9, "r²SCAN-D4": 49.3, "LC-ωPBE-D3(BJ)": 49.2, "CCSD(T)": 51.3, "ωB97M-V in C-PCM": 47.2}, {"member": "Si(OH)₃–SiH₂OH", "note": "Associative.", "ωB97M-V": 45.2, "PBE0-D3(BJ)": 53.1, "r²SCAN-D4": 55.3, "LC-ωPBE-D3(BJ)": 54.5, "CCSD(T)": 49.7, "ωB97M-V in C-PCM": 42.5}, {"member": "Si(OH)₃–Si(OH)₃", "note": "Associative. Its record lists a doubt.", "ωB97M-V": 47.2, "PBE0-D3(BJ)": 62.5, "r²SCAN-D4": 64.6, "LC-ωPBE-D3(BJ)": 65.6, "ωB97M-V in C-PCM": 45.4}, {"member": "Si(OH)₃–SiH₂F", "note": "Associative.", "ωB97M-V": 45.0, "PBE0-D3(BJ)": 53.4, "r²SCAN-D4": 52.3, "LC-ωPBE-D3(BJ)": 52.2, "CCSD(T)": 51.6, "ωB97M-V in C-PCM": 46.9}, {"member": "Si(OH)₃–SiH₂CH₃", "note": "Associative. Its record lists a doubt.", "ωB97M-V": 47.2, "PBE0-D3(BJ)": 56.7, "r²SCAN-D4": 58.4, "LC-ωPBE-D3(BJ)": 62.8, "CCSD(T)": 53.3, "ωB97M-V in C-PCM": 43.5}, {"member": "Si(OH)₃–SiH₂BH₃⁻", "note": "Associative. Its record lists a doubt.", "ωB97M-V": 80.4, "PBE0-D3(BJ)": 84.5, "r²SCAN-D4": 86.2, "LC-ωPBE-D3(BJ)": 97.7, "CCSD(T)": 83.9, "ωB97M-V in C-PCM": 74.3}, {"member": "Si(OH)₃–SiH₂PH₂", "note": "Associative.", "ωB97M-V": 52.2, "PBE0-D3(BJ)": 59.8, "r²SCAN-D4": 55.6, "LC-ωPBE-D3(BJ)": 55.4, "CCSD(T)": 58.3, "ωB97M-V in C-PCM": 50.7}], "agreement": {"margin": 4.0, "all methods": {"on_each_member's_sign": {"agree": 7, "disagree": 0}, "on_each_pair's_order": {"agree": 6, "disagree": 3, "too_close_to_tell": 12}}, "PBE0-D3(BJ) against ωB97M-V": {"on_each_member's_sign": {"agree": 7, "disagree": 0}, "on_each_pair's_order": {"agree": 9, "disagree": 0, "too_close_to_tell": 12}, "mean_difference": 8.76, "mean_absolute_difference_as_percent_of_the_mean_size": 16.9, "mean_absolute_difference_in_changes_between_members_as_percent_of_their_mean_size": 31.1}, "r²SCAN-D4 against ωB97M-V": {"on_each_member's_sign": {"agree": 7, "disagree": 0}, "on_each_pair's_order": {"agree": 7, "disagree": 1, "too_close_to_tell": 13}, "mean_difference": 8.44, "mean_absolute_difference_as_percent_of_the_mean_size": 16.3, "mean_absolute_difference_in_changes_between_members_as_percent_of_their_mean_size": 49.9}, "LC-ωPBE-D3(BJ) against ωB97M-V": {"on_each_member's_sign": {"agree": 7, "disagree": 0}, "on_each_pair's_order": {"agree": 7, "disagree": 2, "too_close_to_tell": 12}, "mean_difference": 10.7, "mean_absolute_difference_as_percent_of_the_mean_size": 20.6, "mean_absolute_difference_in_changes_between_members_as_percent_of_their_mean_size": 66.4}, "ωB97M-V in C-PCM against ωB97M-V": {"on_each_member's_sign": {"agree": 7, "disagree": 0}, "on_each_pair's_order": {"agree": 9, "disagree": 0, "too_close_to_tell": 12}, "mean_difference": -1.73, "mean_absolute_difference_as_percent_of_the_mean_size": 5.4, "mean_absolute_difference_in_changes_between_members_as_percent_of_their_mean_size": 29.7}, "CCSD(T) against ωB97M-V": {"on_each_member's_sign": {"agree": 6, "disagree": 0}, "on_each_pair's_order": {"agree": 9, "disagree": 0, "too_close_to_tell": 6}, "mean_difference": 5.45, "mean_absolute_difference_as_percent_of_the_mean_size": 10.4, "mean_absolute_difference_in_changes_between_members_as_percent_of_their_mean_size": 10.3}}}, {"quantity": "the path's highest free energy above the separate reactants at 25 °C, in kJ/mol", "methods_and_checks": ["Each cluster is a free molecule, whose name gives the bond that breaks after a dash, or as atoms 1 and 2 of its SMILES, and one step's rate isn't a film's etch rate. The functionals' values are def2-TZVPD single points by PySCF 2.15.1, in SMD water unless another continuum is named, on B3LYP-D4's structures, which a learned potential proposed, and with B3LYP-D4's vibrations. Any CCSD(T) is Psi4 1.11's DLPNO, with MP2's correction to the basis limit and ωB97M-V's solvation. The separate reactants are the cluster alone, and the etchant with its waters, each at 1 mol/L but for water, which is pure. Every method's barrier is along the path whose top is the lowest found by ωB97M-V, though it may start from a minimum beside that path, and every method's highest free energy is on that same path, which needn't be the lowest by the other methods. These calculations missed their check against measurements. ωB97M-V's barriers are 13 kJ/mol (17%) off on average for molecules in water, and order 49 of 53 clearly different pairs rightly, but its differences are about as far off as the measured ones are large. Against films' etch rates it's 27 kJ/mol (30%) off for Si, Ge and their compounds, and 44 (54%) too low for metals' oxides. It orders only 24 of 35 clear pairs of films rightly, and wrongly makes nitride faster than silica in dilute HF, and Ge slower than Si in H₂O₂.", "Water's own path also runs in such a bath, so a barrier above water's doesn't mean that this etchant slows the step."], "members": [{"member": "Si(OH)₃–SiH₃", "ωB97M-V": 31.3, "PBE0-D3(BJ)": 36.2, "r²SCAN-D4": 27.8, "LC-ωPBE-D3(BJ)": 40.4, "CCSD(T)": 37.2, "ωB97M-V in C-PCM": 26.9}, {"member": "Si(OH)₃–SiH₂OH", "ωB97M-V": 28.5, "PBE0-D3(BJ)": 32.1, "r²SCAN-D4": 28.8, "LC-ωPBE-D3(BJ)": 44.2, "CCSD(T)": 33.9, "ωB97M-V in C-PCM": 20.9}, {"member": "Si(OH)₃–Si(OH)₃", "ωB97M-V": 27.5, "PBE0-D3(BJ)": 39.9, "r²SCAN-D4": 37.2, "LC-ωPBE-D3(BJ)": 53.6, "ωB97M-V in C-PCM": 20.2}, {"member": "Si(OH)₃–SiH₂F", "ωB97M-V": 25.4, "PBE0-D3(BJ)": 30.6, "r²SCAN-D4": 26.1, "LC-ωPBE-D3(BJ)": 38.8, "CCSD(T)": 31.9, "ωB97M-V in C-PCM": 21.1}, {"member": "Si(OH)₃–SiH₂CH₃", "ωB97M-V": 38.5, "PBE0-D3(BJ)": 44.8, "r²SCAN-D4": 42.6, "LC-ωPBE-D3(BJ)": 59.7, "CCSD(T)": 43.3, "ωB97M-V in C-PCM": 31.3}, {"member": "Si(OH)₃–SiH₂BH₃⁻", "ωB97M-V": 77.9, "PBE0-D3(BJ)": 80.2, "r²SCAN-D4": 77.9, "LC-ωPBE-D3(BJ)": 97.7, "CCSD(T)": 80.1, "ωB97M-V in C-PCM": 71.3}, {"member": "Si(OH)₃–SiH₂PH₂", "ωB97M-V": 34.9, "PBE0-D3(BJ)": 39.8, "r²SCAN-D4": 32.5, "LC-ωPBE-D3(BJ)": 43.7, "CCSD(T)": 40.7, "ωB97M-V in C-PCM": 27.5}], "agreement": {"margin": 4.0, "all methods": {"on_each_member's_sign": {"agree": 7, "disagree": 0}, "on_each_pair's_order": {"agree": 11, "disagree": 2, "too_close_to_tell": 8}}, "PBE0-D3(BJ) against ωB97M-V": {"on_each_member's_sign": {"agree": 7, "disagree": 0}, "on_each_pair's_order": {"agree": 13, "disagree": 0, "too_close_to_tell": 8}, "mean_difference": 5.66, "mean_absolute_difference_as_percent_of_the_mean_size": 15.0, "mean_absolute_difference_in_changes_between_members_as_percent_of_their_mean_size": 19.4}, "r²SCAN-D4 against ωB97M-V": {"on_each_member's_sign": {"agree": 7, "disagree": 0}, "on_each_pair's_order": {"agree": 11, "disagree": 1, "too_close_to_tell": 9}, "mean_difference": 1.27, "mean_absolute_difference_as_percent_of_the_mean_size": 7.8, "mean_absolute_difference_in_changes_between_members_as_percent_of_their_mean_size": 28.7}, "LC-ωPBE-D3(BJ) against ωB97M-V": {"on_each_member's_sign": {"agree": 7, "disagree": 0}, "on_each_pair's_order": {"agree": 11, "disagree": 1, "too_close_to_tell": 9}, "mean_difference": 16.3, "mean_absolute_difference_as_percent_of_the_mean_size": 43.2, "mean_absolute_difference_in_changes_between_members_as_percent_of_their_mean_size": 44.4}, "ωB97M-V in C-PCM against ωB97M-V": {"on_each_member's_sign": {"agree": 7, "disagree": 0}, "on_each_pair's_order": {"agree": 14, "disagree": 0, "too_close_to_tell": 7}, "mean_difference": -6.4, "mean_absolute_difference_as_percent_of_the_mean_size": 17.0, "mean_absolute_difference_in_changes_between_members_as_percent_of_their_mean_size": 8.9}, "CCSD(T) against ωB97M-V": {"on_each_member's_sign": {"agree": 6, "disagree": 0}, "on_each_pair's_order": {"agree": 11, "disagree": 0, "too_close_to_tell": 4}, "mean_difference": 5.1, "mean_absolute_difference_as_percent_of_the_mean_size": 12.9, "mean_absolute_difference_in_changes_between_members_as_percent_of_their_mean_size": 8.5}}}]}